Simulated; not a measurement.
{"property": "binding of a point defect to a dislocation", "host": "Ag", "host_structure": "fcc", "dislocation": "1/2⟨110⟩ edge dislocation", "burgers_vector": "1/2⟨110⟩, 2.87 Å long", "line": "⟨112⟩", "glide_plane": "{111}", "defect": "Zr in place of Ag", "series": ["Substitutes for Ag, and its vacancy, at the 1/2⟨110⟩ edge dislocation in Ag, by defect", "Zr in place of Ag at the dislocations of Ag, by dislocation", "Substitutional Zr at the 1/2⟨110⟩ edge dislocation in fcc elements, by host"], "definition": "The defect's energy in the perfect crystal less that at its best place found at the core, each over the same cell without it, so that a positive value means attraction. The defect is defined by the atoms added and removed, and may take any shape.", "cell": "A periodic cell of 744 atoms, 9.9 Å long along the line, has two straight dislocations of opposite sign. Each lies 25 Å from the nearest other, and the cell was strained to cancel its mean normal stresses across the line, which leaves shear stresses of up to 0.5 GPa. Like dislocations repeat every 45 Å on a glide plane, which makes a split or spread core narrower than a lone one. One dislocation takes the defect.", "method": "Plane-wave PAW DFT in our DFT code, at 0 K, with no vibrations or spin–orbit coupling. Every run has a cutoff of 330 eV (the middle of its fade, and below the program's default for many elements), with our DFT code's larger frozen core for Ag, and Gaussian smearing of 0.25 eV. PBEsol relaxed the structures, at its own lattice. The values in r²SCAN and RPBE are single points on those, scaled to each one's own volume. Each supercell's energy follows our DFT code's search for lower electronic states, magnetic ones included. The reference is a perfect supercell of 288 atoms with the same length along the line. Forces are under 0.02 eV/Å, with the atoms over 11 Å across the line from the defect held, on a 1×1×2 k-mesh that is shifted by a quarter step. Half-shifted meshes of 2×2×6 and 3×3×6 in the two cells, run from the same moments with no new search, change PBEsol's binding by -0.05 eV, which is added to each method's value. They also decide between places within 0.08 eV.", "search": "At the core the learned potential PET-MAD made 39 relaxations, from unlike sites and from random leaps. DFT relaxed 5 structures: the lowest of those and some sites picked for their strain or bonding. The perfect crystal was searched likewise, with 1 in DFT.", "known_errors": "This kind of calculation narrowly missed its check against measurements. r²SCAN gave 9 of 13 bindings within a factor of 1.5 (median error 18%), while H in Al, N in Fe, O in Ta and Ag in Al were 36 to 70% too weak. Differences between like cases had 13 of 16 signs right, but a median error of 53%, where 50% was allowed. That covers only the hosts Al, Fe, Ni, Cu, Ag, Ta and W. In a test with embedded-atom potentials, this cell bound a vacancy 16% more strongly in Al and 26% more strongly in Cu than a cell over twice as wide. In 5 DFT repeats, a line at least half as long again changed the binding by 0.015 eV (3%) on average. In 11 random cases, a search twice as wide and from another seed changed none by over 0.03 eV (3%). On nine bindings in Al, Cu, Mo and W, eight of them in smaller cells, r²SCAN in VASP differed by 0.012 eV (2%) on average, and by at most 0.035 eV (9%). On 27 in Al, Nb and Ta it differed by 0.029 eV (4%) on average, and most for Fe, whose moments differed too: by 0.12 eV (14%) in Ta, and by 0.23 eV in Nb, where our DFT code found no binding. In 58 tests of r²SCAN, PBEsol and RPBE on small cells, these settings gave forces within 0.5% of those at 600 eV with the default cores.", "binding_energy_eV": {"PBEsol": 0.12, "r²SCAN": 0.1, "RPBE": 0.03}, "agreement": "At least one is within 0.03 eV of zero, so the sign is unsure. They span 0.09 eV, or 108% of their mean size.", "by_place": {"about": "PBEsol's binding at each unlike place that it relaxed, on the relaxations' mesh, plus the finer meshes' change of the best place's binding. So the other rows can be 0.1 eV off.", "columns": ["x from the core's middle (Å)", "y", "the clean site's volume (% over the crystal's)", "nearest atoms", "binding (eV)"], "rows": [[-6.1, 1.5, 5.7, "13 Ag at 2.83–3.31 Å", 0.12], [-4.6, 1.5, 5.6, "13 Ag at 2.83–3.38 Å", 0.11], [18.1, -0.4, 0.0, "12 Ag at 2.88–2.91 Å", 0.0, "between the dislocations"], [-5.5, -3.2, -2.1, "12 Ag at 2.82–2.92 Å", -0.1], [-5.4, -0.8, -2.0, "12 Ag at 2.77–3.45 Å", -0.16]]}, "structures_in_PBEsol": {"about": "Of the main states. Atoms are given in Å from the guest, with z along the line, and at the core y normal to {111}. The crystal's nearest neighbours are 2.87 Å apart. A Löwdin charge depends on its basis, and suits only a comparison of the two places.", "clean_core": {"atoms_unlike_the_crystal's_by_common_neighbour_analysis_in_4.96_ang_of_line": {"hcp": 12, "other": 9}}, "at_the_core": {"ang_from_the_core's_middle": 6.3, "side": "away from the extra half-plane (stretched)", "clean_site's_Voronoi_volume_percent_over_the_crystal's": 5.7, "nearest_atoms": "13 Ag at 2.83–3.31 Å", "ang_off_its_site": 0.04, "host_atoms_that_moved_over_0.3_bonds": 0, "Lowdin_charge_e": -0.17, "moment_added_to_the_cell_muB": 0.0, "atoms": ["Zr 0.00 0.00 0.00", "Ag 0.67 -2.44 -1.26", "Ag -0.73 -2.39 1.37", "Ag -1.45 2.40 0.71", "Ag -1.56 0.08 2.45", "Ag 1.60 2.31 0.76", "Ag 1.54 -0.01 -2.47", "Ag 0.07 2.33 -1.77", "Ag -1.54 0.09 -2.56", "Ag 1.57 0.01 2.56", "Ag -3.05 0.16 -0.09", "Ag 3.08 0.00 0.08", "Ag -2.06 -2.26 -1.08", "Ag 1.99 -2.37 1.17", "Ag 0.06 2.31 3.19", "Ag 3.08 2.26 -1.73", "Ag -2.93 2.44 -1.81"]}, "in_the_perfect_crystal": {"nearest_atoms": "12 Ag at 2.89–2.90 Å", "ang_off_its_site": 0.0, "host_atoms_that_moved_over_0.3_bonds": 0, "Lowdin_charge_e": -0.21, "moment_added_to_the_cell_muB": 0.0, "atoms": ["Zr 0.00 0.00 0.00", "Ag -1.44 0.00 2.50", "Ag 1.44 0.00 -2.50", "Ag 2.89 0.00 0.00", "Ag 1.45 0.00 2.50", "Ag 0.00 -2.36 1.67", "Ag -1.45 0.00 -2.51", "Ag 1.45 -2.36 -0.84", "Ag -2.89 0.00 0.00", "Ag 0.00 2.37 -1.67", "Ag -1.45 -2.37 -0.84", "Ag -1.45 2.36 0.84", "Ag 1.45 2.37 0.84", "Ag 0.00 -2.34 -3.30", "Ag 0.00 2.34 3.30", "Ag -2.86 -2.34 1.65", "Ag -2.87 2.34 -1.65", "Ag 2.87 -2.34 1.65", "Ag 2.86 2.34 -1.65"]}}, "run_times": ["PBEsol relaxation of the host alone in the dipole's cell, with a search for lower electronic states, in our DFT code (744 atoms): 207 s on one H200.", "a search of a defect's sites and shapes, with the learned potential PET-MAD, 2 runs (288 to 744 atoms): 127 to 244 s each on 16 vCPUs (AMD EPYC).", "PBEsol relaxation of the defect in the dipole's cell, with a search for lower electronic states, in our DFT code, 5 runs (744 atoms): 249 to 262 s each on one H100.", "PBEsol single point of the host alone in the dipole's cell, on a finer mesh, in our DFT code (744 atoms): 96 s on one H200.", "PBEsol single point of the defect in the dipole's cell, on a finer mesh, in our DFT code, 2 runs (744 atoms): 249 to 282 s each on one H100.", "r²SCAN single point of the defect in the dipole's cell, with a search for lower electronic states, in our DFT code (744 atoms): 431 s on one H100.", "r²SCAN single point of the host alone in the dipole's cell, with a search for lower electronic states, in our DFT code (744 atoms): 300 s on one H100.", "RPBE single point of the defect in the dipole's cell, with a search for lower electronic states, in our DFT code (744 atoms): 276 s on one H100.", "RPBE single point of the host alone in the dipole's cell, with a search for lower electronic states, in our DFT code (744 atoms): 197 s on one H200.", "PBEsol relaxation of the host alone in the perfect supercell, with a search for lower electronic states, in our DFT code (288 atoms): 394 s on 32 vCPUs (AMD EPYC).", "PBEsol relaxation of the defect in the perfect supercell, with a search for lower electronic states, in our DFT code (288 atoms): 937 s on 32 vCPUs (Intel Xeon 6975P-C).", "PBEsol single point of the host alone in the perfect supercell, on a finer mesh, in our DFT code (288 atoms): 27 s on one H200.", "PBEsol single point of the defect in the perfect supercell, on a finer mesh, in our DFT code (288 atoms): 32 s on one H100.", "r²SCAN single point of the defect in the perfect supercell, with a search for lower electronic states, in our DFT code (288 atoms): 53 s on one H100.", "r²SCAN single point of the host alone in the perfect supercell, with a search for lower electronic states, in our DFT code (288 atoms): 821 s on 32 vCPUs (AMD EPYC).", "RPBE single point of the defect in the perfect supercell, with a search for lower electronic states, in our DFT code (288 atoms): 33 s on one H100.", "RPBE single point of the host alone in the perfect supercell, with a search for lower electronic states, in our DFT code (288 atoms): 510 s on 32 vCPUs (AMD EPYC)."]}